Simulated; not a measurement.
{"material": "amorphous Si₃₆Sc₂₇Y₂₀Al₁₇ oxide", "family": "silicate, aluminate and oxynitride glasses", "design": {"Al": 17, "Mg": 0, "Sr": 0, "La": 0, "Y": 20, "Sc": 27, "Ta": 0, "Ti": 0, "nitrogen": 0}, "nominal_atomic_percent": {"Si": 13.43, "Sc": 10.07, "Y": 7.46, "Al": 6.34, "O": 62.69}, "method": "One small cell of this glass, which a learned potential quenched from the melt. r²SCAN in the DFT code relaxed the atoms without spin, in a cell whose volume the potential had set, and HSE06 was run on the result. A gap lies between a cell's highest filled and lowest empty levels at Γ, so tail and defect states count. The formation energy is from the elements' crystals and O₂ and N₂ molecules, with no correction. The quench is many orders of magnitude faster than any real melt's, and the glass has no hydrogen or pores, so a deposited film may be denser or lighter. This composition may crystallise or unmix when it is really melted.", "check_against_measurements": "None of these values has been checked against measurements.", "atoms_in_the_cell": {"Al": 5, "O": 49, "Sc": 7, "Si": 11, "Y": 6}, "shows_crystalline_order": false, "formation_energy_ev_per_atom": -3.328, "r2scan_gap_ev": 4.121, "hse06_gap_ev": 5.424, "relaxation": {"converged": true, "steps": 7, "energy_change_ev": -0.123, "largest_force_left_ev_per_angstrom": 0.061}, "structure_from_the_learned_potential": {"cubic_cell_side_angstrom": 10.043, "positions_angstrom": {"Al": [[9.282, 5.173, 2.475], [8.92, 8.272, 1.159], [8.084, 9.29, 6.074], [3.229, 2.329, 6.388], [3.965, 0.576, 3.211]], "O": [[4.738, 7.957, 7.248], [5.943, 3.355, 3.178], [8.603, 6.829, 2.579], [4.15, 9.414, 4.513], [5.451, 6.435, 9.183], [9.376, 1.615, 1.595], [8.293, 7.136, 9.879], [2.036, 1.136, 5.777], [8.42, 4.676, 6.062], [9.155, 9.614, 9.893], [3.859, 5.068, 3.042], [7.223, 1.938, 5.182], [1.366, 8.198, 4.234], [3.165, 7.52, 9.605], [8.195, 7.839, 7.065], [7.413, 4.634, 9.162], [7.16, 1.337, 0.558], [0.648, 8.403, 1.499], [3.543, 2.367, 2.837], [0.828, 5.742, 5.388], [0.206, 1.955, 4.073], [9.21, 2.074, 8.994], [6.652, 2.606, 7.649], [9.628, 0.039, 5.891], [4.678, 1.365, 9.813], [2.933, 3.923, 5.679], [3.314, 2.686, 8.141], [4.753, 1.577, 6.068], [7.201, 8.832, 4.629], [6.816, 0.04, 7.024], [6.851, 6.453, 4.434], [4.692, 4.154, 0.896], [5.384, 4.734, 6.305], [3.486, 5.576, 7.767], [5.952, 9.076, 10.004], [2.883, 0.065, 8.163], [7.913, 9.1, 2.322], [5.412, 0.555, 2.207], [2.347, 0.077, 2.606], [5.77, 7.659, 2.706], [2.821, 7.421, 2.381], [0.883, 4.621, 3.008], [3.61, 6.54, 5.31], [9.683, 5.337, 8.355], [0.07, 2.672, 6.498], [2.011, 1.302, 0.158], [1.159, 7.975, 7.501], [9.411, 4.886, 0.818], [8.43, 3.995, 3.463]], "Sc": [[9.976, 4.017, 4.913], [6.853, 4.498, 4.812], [2.162, 6.034, 3.865], [5.297, 7.811, 4.886], [9.846, 6.623, 6.842], [8.579, 3.464, 7.75], [6.733, 8.077, 8.491]], "Si": [[3.834, 5.167, 6.191], [6.312, 1.52, 6.482], [4.516, 3.684, 2.48], [8.772, 1.145, 0.151], [1.743, 8.598, 2.72], [3.192, 1.361, 9.101], [5.763, 0.474, 0.614], [7.351, 7.779, 3.272], [4.096, 6.982, 8.403], [0.409, 1.373, 5.586], [8.673, 5.544, 9.619]], "Y": [[2.557, 8.978, 6.107], [4.513, 6.576, 1.347], [5.345, 3.995, 8.794], [1.335, 2.236, 2.11], [7.582, 1.71, 3.032], [1.409, 8.988, 9.392]]}}, "structure_relaxed_by_dft": {"cubic_cell_side_angstrom": 10.043, "positions_angstrom": {"Al": [[9.259, 5.177, 2.502], [8.908, 8.283, 1.175], [8.109, 9.295, 6.082], [3.256, 2.341, 6.36], [3.958, 0.571, 3.194]], "O": [[4.713, 7.967, 7.247], [5.933, 3.366, 3.219], [8.615, 6.856, 2.588], [4.148, 9.404, 4.495], [5.439, 6.441, 9.187], [9.372, 1.596, 1.589], [8.278, 7.113, 9.908], [2.058, 1.134, 5.765], [8.446, 4.708, 6.109], [9.112, 9.594, 9.893], [3.828, 5.054, 3.009], [7.288, 1.818, 5.169], [1.359, 8.193, 4.222], [3.169, 7.562, 9.615], [8.204, 7.836, 7.077], [7.426, 4.618, 9.13], [7.154, 1.353, 0.541], [0.64, 8.412, 1.497], [3.536, 2.364, 2.832], [0.812, 5.769, 5.388], [0.251, 1.972, 4.068], [9.227, 2.032, 8.99], [6.686, 2.612, 7.607], [9.672, 0.026, 5.889], [4.667, 1.339, 9.794], [2.936, 3.943, 5.683], [3.343, 2.67, 8.115], [4.788, 1.601, 6.036], [7.227, 8.793, 4.649], [6.824, 0.023, 7.045], [6.821, 6.439, 4.399], [4.729, 4.125, 0.899], [5.364, 4.741, 6.366], [3.429, 5.629, 7.771], [5.955, 9.084, 9.989], [2.86, 0.059, 8.151], [7.901, 9.124, 2.327], [5.413, 0.568, 2.193], [2.346, 0.067, 2.582], [5.767, 7.69, 2.709], [2.803, 7.4, 2.379], [0.87, 4.627, 3.007], [3.616, 6.539, 5.299], [9.714, 5.33, 8.407], [0.069, 2.664, 6.484], [2.007, 1.338, 0.142], [1.144, 7.969, 7.492], [9.338, 4.837, 0.853], [8.417, 4.026, 3.524]], "Sc": [[9.974, 4.029, 4.936], [6.866, 4.547, 4.861], [2.149, 6.024, 3.863], [5.29, 7.803, 4.882], [9.825, 6.577, 6.866], [8.62, 3.441, 7.761], [6.748, 8.107, 8.488]], "Si": [[3.822, 5.19, 6.22], [6.343, 1.5, 6.46], [4.526, 3.675, 2.485], [8.767, 1.129, 0.146], [1.74, 8.592, 2.705], [3.183, 1.359, 9.081], [5.766, 0.482, 0.602], [7.353, 7.799, 3.27], [4.091, 7.001, 8.416], [0.429, 1.377, 5.572], [8.667, 5.53, 9.637]], "Y": [[2.52, 8.968, 6.099], [4.512, 6.576, 1.359], [5.371, 4.005, 8.775], [1.324, 2.262, 2.105], [7.569, 1.719, 3.011], [1.389, 8.999, 9.37]]}}, "run_times": ["a learned potential's quench at 7 K/ps in LAMMPS, 4 melts to a run, 4 runs (402 atoms): 3,933 to 4,648 s each on 4 vCPUs (AMD EPYC).", "a learned potential's quench of 6 small cells in LAMMPS (83 atoms): 289 s on 4 vCPUs (AMD EPYC).", "r²SCAN relaxation, 6 runs (78 to 83 atoms): 50 to 80 s each on 16 vCPUs (AMD EPYC, Intel Xeon).", "r²SCAN single point, 6 runs (78 to 83 atoms): 6 to 13 s each on 16 vCPUs (AMD EPYC).", "HSE06 single point, 6 runs (78 to 83 atoms): 21 to 26 s each on 16 vCPUs (AMD EPYC)."]}